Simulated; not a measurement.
{"material": "Cmce Bi₂TeO₆(110) on Cmcm InI(111)", "family": "junctions of semiconductors and insulators", "design": {"substrate": "InI", "film": "Bi2TeO6", "fit": 1}, "method": "One abrupt interface between two stoichiometric slabs in vacuum, at 0 K, with the film strained to the substrate. Indices are on the axes of each space group's standard setting. Each crystal was relaxed beforehand in r²SCAN+rVV10 in VASP. The learned potential PET-MAD ranked its faces and endings, and with D3 chose the arrangement, and but for magnetic metals and some other magnets set the film's thinning and inner displacements and each slab's far face, which DFT holds as they are. r²SCAN+rVV10 in our DFT code (PAW, 480 eV, dipole correction) relaxed up to 6 Å on each side of the interface, and the same atoms of each slab alone, for up to three pairs of endings. The values are those of the pair with the highest work of separation less the cost of its two cuts, which is the potential's less what the bare slabs gain in DFT. Band edges are those of the unstrained bulk crystals in HSE06, plus any spin–orbit shift from r²SCAN in VASP, lined up by the atoms' potentials in each slab's middle, and followed to the interface along any field there.", "check_against_measurements": {"summary": "The valence offsets were compared with published measurements on 103 pairs, whatever face was measured, and the conduction offsets on 40, many of them derived from measured gaps. They were 0.91 and 0.93 eV off (root mean square). Half of the valence offsets were within 0.38 eV, but 19 missed by over 1 eV, and the worst by 3.9 eV. Sorted afterwards, those with a face that is said to be made neutral by a partly filled plane, or with a warning of a field, did no better than predicting no change, and those with a gap of over 6 eV were about 1.2 eV off. The work and the dipole are unchecked. About a fifth of the library was added after this comparison: most of its magnets, ordered alloys and semimetals, every crystal of over 24 atoms, and those with Pr, Nd or a noble gas.", "properties": {"valence offset": {"bar": "missed, with a mean error in a change of 0.92 eV, against a bar of 0.35 and 1.76 for predicting no change", "least_change_taken_as_resolved": "0.95 eV"}, "conduction offset": {"bar": "missed, with a mean error in a change of 0.70 eV, against a bar of 0.35 and 1.42 for predicting no change", "least_change_taken_as_resolved": "0.95 eV"}}}, "known_limit": "Our DFT code often warns that a k-mesh, which is shifted off Γ, lacks the crystal's symmetry. For 107 bulk crystals with that warning, the HSE06 gaps were within 0.1 eV of VASP's. Its effect on the slabs is untested.", "warnings": ["Nothing tests how far the two crystals would react in time, or whether this interface could be grown. Other faces, endings or oxygen contents can give very different values."], "caution": "Some of these results are doubtful; see the notes after them.", "substrate": {"formula": "InI", "space_group": "Cmcm", "lattice_lengths_A": [4.852, 12.628, 4.711], "face": "(111)", "cells_in_the_ending": 1, "outer_planes_before_relaxing": "InI, InI at 0.9 Å", "on_the_relaxed_bare_face": "each element's outermost atom lies at a depth of 0.0 Å for In and 0.0 Å for I", "hse06_gap_eV": 1.42, "r2scan_rvv10_gap_without_spin_orbit_coupling_eV": 1.26, "spin_orbit_coupling_included": true, "bare_ionisation_energy_eV": 4.91, "bare_electron_affinity_eV": 3.5}, "film": {"formula": "Bi2TeO6", "space_group": "Cmce", "lattice_lengths_A": [5.362, 16.491, 5.373], "face": "(110)", "cells_in_the_ending": 1, "outer_planes_before_relaxing": "BiO, O at 0.6 Å, TeO₂ at 1.1 Å, O at 1.7 Å (the cut goes through a plane of BiO₂, and leaves it partly filled, with BiO)", "on_the_relaxed_bare_face": "each element's outermost atom lies at a depth of 0.0 Å for O, 0.4 Å for Bi and 1.1 Å for Te", "note": "The lattice lengths are the unstrained crystal's, and the bare levels the strained film's.", "hse06_gap_eV": 2.97, "r2scan_rvv10_gap_without_spin_orbit_coupling_eV": 2.15, "spin_orbit_coupling_included": true, "bare_ionisation_energy_eV": 7.06, "bare_electron_affinity_eV": 4.09}, "fit": "2 cells of Bi₂TeO₆(110) on 2 of InI(111), with [1-10] along [11-2], in 88.4 Å² and 200 atoms; the film is strained by −0.2% and −4.9% in the plane and +1.9% along its normal", "values": {"valence_offset_eV": -2.26, "conduction_offset_eV": -0.71, "work_of_separation_J_per_m2": 0.82, "shortest_distance_across_A": 2.02, "interface_dipole_eV": -0.12, "alignment": "staggered (type II), with the lower conduction edge in Bi₂TeO₆ and the higher valence edge in InI"}, "standard_errors": {}, "definitions": {"valence_offset_eV": "The film's valence edge less the substrate's.", "conduction_offset_eV": "The film's conduction edge less the substrate's.", "work_of_separation_J_per_m2": "The energy to part the interface into two relaxed slabs, with the film still strained.", "shortest_distance_across_A": "The shortest distance between an atom of the substrate and one of the film.", "interface_dipole_eV": "How far joining raises the film's levels against the substrate's, from where a common vacuum level puts them."}, "search": ["the learned potential PET-MAD, with D3's dispersion, relaxed 96 placings of 3 pairs of endings, and has a work of separation of 0.92 J/m² for this one", "InI ends, before relaxing and in one cell of its face, in InI, InI at 0.9 Å", "Bi₂TeO₆ ends, before relaxing and in one cell of its face, in BiO, O at 0.6 Å, TeO₂ at 1.1 Å, O at 1.7 Å (the cut goes through a plane of BiO₂, and leaves it partly filled, with BiO)"], "other_endings": ["in the same DFT with Bi₂TeO₆ ending in Bi, O at 0.5 Å, O at 1.1 Å, TeO₂ at 1.7 Å (the cut goes through a plane of BiO₂, and leaves it partly filled, with O), which ranks 0.12 J/m² behind: valence offset −2.44 eV, conduction offset −0.89 eV, dipole −1.08 eV and work of separation 0.69 J/m², with a bare ionisation energy of 6.28 eV for Bi₂TeO₆ and O–In nearest across (its joined cell's furthest atom, of In, moved 2.64 Å; less sure, for a rearranged joined cell, a rearranged bare slab and the start of a reaction or of mixing)", "in the same DFT with Bi₂TeO₆ ending in O, Bi at 0.5 Å, O at 0.8 Å, TeO₂ at 1.4 Å (the cut goes through a plane of BiO₂, and leaves it partly filled, with O), which ranks 0.28 J/m² behind: valence offset −2.73 eV, conduction offset −1.18 eV, dipole −0.65 eV and work of separation 0.55 J/m², with a bare ionisation energy of 6.99 eV for Bi₂TeO₆ and O–In nearest across (its joined cell's furthest atom, of O, moved 2.42 Å; less sure, for a field in a slab, a rearranged joined cell and a rearranged bare slab)"], "bonding": "shortest distance across 2.02 Å (O–In, the film's atom first); contacts within 1.17 times their covalent radii and 0.7 Å of both atoms' shortest: O–In 5.7 per nm² at 2.02–2.38 Å, Bi–I 1.1 per nm² at 3.08 Å", "structure": {"cell_A": [[5.022, 6.536, 0.0], [-8.503, 6.536, 0.0], [0.0, 0.0, 56.0]], "symbols": "In I I In In I I In In I I In In I I In In I I In In I I In In I I In In I I In In I I In In I I In In I I In In I I In In I I In In I I In O Bi O O Te O O Bi O O Bi O O Te O O Bi O O Bi O O Te O O Bi O O Bi O O Te O O Bi O O Bi O O Te O O Bi O O Bi O O Te O O Bi O O Bi O O Te O O Bi O O Bi O O Te O O Bi O O Bi O O Te O O Bi O O Bi O O Te O O Bi O O Bi O O Te O O Bi O O Bi O O Te O O Bi O O Bi O O Te O O Bi O O Bi O O Te O O Bi O O Bi O O Te O O Bi O O Bi O O Te O O Bi O", "substrate_atoms": 56, "positions_from_the_learned_potential_A": [[-6.55, 6.62, 6.78], [-3.31, 7.2, 6.81], [1.82, 3.26, 7.49], [-3.23, 10.21, 7.72], [3.58, 5.82, 9.77], [0.2, 6.41, 10.03], [-3.16, 8.91, 10.72], [1.99, 3.03, 10.82], [0.42, 4.93, 13.16], [3.8, 5.5, 13.32], [-6.34, 8.03, 13.99], [-2.96, 8.6, 14.15], [-4.6, 10.59, 16.43], [0.52, 4.62, 16.58], [-2.86, 7.16, 17.26], [-6.24, 7.72, 17.41], [0.62, 3.18, 19.69], [-4.5, 10.29, 19.85], [0.62, 6.28, 20.52], [-2.76, 6.85, 20.68], [-4.34, 8.83, 23.27], [0.73, 2.86, 22.96], [4.1, 5.38, 23.84], [0.64, 6.17, 24.18], [-7.62, 6.79, 26.19], [-4.3, 8.56, 26.43], [0.68, 4.27, 26.72], [-3.32, 11.92, 28.69], [0.21, 6.62, 6.78], [3.45, 7.2, 6.81], [0.08, 9.8, 7.49], [-1.49, 3.67, 7.72], [-3.18, 5.82, 9.77], [-6.56, 6.41, 10.03], [-1.42, 2.37, 10.72], [0.25, 9.57, 10.82], [-6.34, 4.93, 13.16], [-2.96, 5.5, 13.32], [0.42, 8.03, 13.99], [-1.22, 2.06, 14.15], [-2.86, 4.06, 16.43], [-1.22, 11.16, 16.58], [3.9, 7.16, 17.26], [0.52, 7.72, 17.41], [-1.12, 9.72, 19.69], [-2.76, 3.75, 19.85], [-6.14, 6.28, 20.52], [4.0, 6.85, 20.68], [-2.57, 2.11, 22.88], [-1.0, 9.46, 22.99], [-2.58, 5.18, 24.04], [-5.96, 6.03, 23.78], [-1.27, 7.75, 26.71], [2.68, 7.98, 26.73], [-5.34, 4.33, 26.78], [-2.2, 4.21, 26.72], [-2.92, 10.72, 49.22], [-6.93, 7.0, 48.84], [-5.25, 4.73, 49.02], [-2.69, 5.78, 48.38], [-1.46, 10.06, 48.32], [-4.89, 7.48, 48.41], [-1.95, 8.29, 48.25], [-0.71, 6.33, 47.61], [0.34, 9.44, 47.35], [-1.99, 10.67, 46.57], [-4.2, 6.17, 46.81], [-6.66, 6.81, 46.52], [-2.2, 6.57, 45.85], [-2.95, 12.23, 45.74], [-4.3, 8.19, 45.81], [0.02, 7.78, 45.12], [-2.27, 8.56, 44.81], [-4.4, 4.0, 44.79], [-1.92, 11.73, 44.15], [-5.81, 8.36, 44.16], [-4.59, 6.35, 43.65], [-1.72, 7.14, 43.16], [-5.29, 4.71, 43.17], [-3.84, 8.81, 43.16], [-0.98, 9.61, 42.68], [0.28, 7.63, 42.21], [-3.66, 4.39, 42.13], [-6.2, 5.46, 41.6], [-3.32, 7.39, 41.51], [-5.6, 8.12, 41.07], [-1.26, 7.78, 40.57], [-6.94, 6.97, 40.57], [-3.35, 9.42, 40.55], [0.99, 9.09, 40.05], [-1.29, 9.81, 39.61], [-3.43, 5.21, 39.54], [-5.96, 6.29, 39.0], [-4.89, 9.57, 38.91], [-3.63, 7.6, 38.45], [-0.76, 8.39, 37.97], [-4.33, 5.96, 37.97], [-2.88, 10.06, 37.96], [-5.04, 4.32, 37.48], [1.24, 8.88, 37.02], [-2.7, 5.64, 36.93], [-5.24, 6.71, 36.4], [-2.36, 8.64, 36.31], [-4.64, 9.37, 35.87], [-0.3, 9.03, 35.37], [-5.98, 8.22, 35.37], [-2.39, 10.67, 35.35], [-3.07, 3.8, 34.86], [-5.38, 4.54, 34.43], [-2.43, 6.39, 34.14], [-4.95, 7.73, 33.76], [-3.94, 10.82, 33.76], [-2.44, 8.69, 32.9], [0.21, 9.68, 32.8], [-3.46, 7.19, 32.64], [-1.99, 11.22, 32.72], [-4.43, 5.64, 32.29], [-2.85, 3.66, 31.91], [-2.33, 6.39, 31.0], [-4.47, 7.95, 31.09], [-1.14, 9.78, 30.92], [-3.31, 9.93, 29.75], [-4.18, 3.98, 30.17], [-5.1, 9.61, 30.13], [-6.53, 5.36, 30.01], [-2.37, 5.45, 28.32], [-4.32, 5.91, 29.37], [-1.23, 8.08, 28.91], [1.33, 7.45, 49.22], [-2.68, 3.73, 48.84], [-1.0, 1.46, 49.02], [1.56, 2.51, 48.38], [2.79, 6.79, 48.32], [-0.63, 4.21, 48.41], [2.3, 5.03, 48.25], [-4.96, 9.6, 47.61], [4.59, 6.17, 47.35], [2.26, 7.4, 46.57], [0.05, 2.9, 46.81], [-2.4, 3.54, 46.52], [2.05, 3.3, 45.85], [1.3, 8.96, 45.74], [-0.05, 4.92, 45.81], [-4.23, 11.05, 45.12], [1.98, 5.29, 44.81], [-0.15, 0.73, 44.79], [2.34, 8.46, 44.15], [-1.56, 5.09, 44.16], [-0.33, 3.08, 43.65], [2.53, 3.88, 43.16], [-1.04, 1.44, 43.17], [0.41, 5.54, 43.16], [3.27, 6.34, 42.68], [-3.97, 10.9, 42.21], [0.59, 1.12, 42.13], [-1.95, 2.19, 41.6], [0.93, 4.12, 41.51], [-1.35, 4.86, 41.07], [2.99, 4.51, 40.57], [-2.69, 3.7, 40.57], [0.9, 6.16, 40.55], [-3.26, 12.36, 40.05], [2.96, 6.55, 39.61], [0.82, 1.94, 39.54], [-1.71, 3.02, 39.0], [-0.64, 6.31, 38.91], [0.63, 4.33, 38.45], [3.49, 5.13, 37.97], [-0.08, 2.69, 37.97], [1.37, 6.79, 37.96], [-0.79, 1.05, 37.48], [-3.01, 12.15, 37.02], [1.55, 2.37, 36.93], [-0.98, 3.44, 36.4], [1.89, 5.37, 36.31], [-0.39, 6.11, 35.87], [3.95, 5.76, 35.37], [-1.73, 4.95, 35.37], [1.86, 7.41, 35.35], [-7.32, 7.07, 34.86], [-1.14, 1.26, 34.46], [1.72, 3.17, 34.33], [-0.75, 4.23, 33.76], [0.29, 7.58, 33.71], [1.66, 5.57, 33.29], [4.37, 6.33, 32.73], [0.9, 3.96, 32.76], [2.32, 8.11, 32.85], [0.26, 2.29, 32.09], [-7.07, 6.66, 31.79], [2.73, 3.69, 31.8], [0.16, 4.61, 31.12], [2.7, 6.71, 31.18], [0.25, 7.52, 31.11], [-0.19, 0.42, 30.15], [-0.72, 6.5, 29.84], [-2.15, 2.23, 30.38], [-6.36, 8.49, 29.39], [-0.17, 2.61, 29.79], [3.06, 4.72, 29.27]], "relaxed_positions_A": [[-6.55, 6.62, 6.78], [-3.31, 7.2, 6.81], [1.82, 3.26, 7.49], [-3.23, 10.21, 7.72], [3.58, 5.82, 9.77], [0.2, 6.41, 10.03], [-3.16, 8.91, 10.72], [1.99, 3.03, 10.82], [0.42, 4.93, 13.16], [3.8, 5.5, 13.32], [-6.34, 8.03, 13.99], [-2.96, 8.6, 14.15], [-4.6, 10.59, 16.43], [0.52, 4.62, 16.58], [-2.86, 7.16, 17.26], [-6.24, 7.72, 17.41], [0.62, 3.18, 19.69], [-4.5, 10.29, 19.85], [0.62, 6.28, 20.52], [-2.76, 6.85, 20.68], [-4.34, 8.88, 23.26], [0.73, 2.88, 22.99], [4.13, 5.43, 23.84], [0.68, 6.18, 24.08], [-7.65, 7.23, 26.18], [-4.29, 8.61, 26.53], [0.67, 4.35, 26.77], [-3.37, 11.93, 28.55], [0.21, 6.62, 6.78], [3.45, 7.2, 6.81], [0.08, 9.8, 7.49], [-1.49, 3.67, 7.72], [-3.18, 5.82, 9.77], [-6.56, 6.41, 10.03], [-1.42, 2.37, 10.72], [0.25, 9.57, 10.82], [-6.34, 4.93, 13.16], [-2.96, 5.5, 13.32], [0.42, 8.03, 13.99], [-1.22, 2.06, 14.15], [-2.86, 4.06, 16.43], [-1.22, 11.16, 16.58], [3.9, 7.16, 17.26], [0.52, 7.72, 17.41], [-1.12, 9.72, 19.69], [-2.76, 3.75, 19.85], [-6.14, 6.28, 20.52], [4.0, 6.85, 20.68], [-2.56, 2.18, 22.8], [-1.0, 9.41, 23.05], [-2.57, 5.27, 24.0], [-6.08, 6.06, 23.71], [-1.3, 7.76, 26.72], [2.62, 8.02, 26.85], [-5.35, 4.39, 26.77], [-2.21, 4.26, 26.68], [-2.91, 10.72, 49.21], [-6.91, 7.0, 48.83], [-5.24, 4.73, 49.01], [-2.68, 5.78, 48.37], [-1.45, 10.06, 48.31], [-4.87, 7.48, 48.4], [-1.94, 8.3, 48.24], [-0.7, 6.34, 47.6], [0.35, 9.44, 47.34], [-1.98, 10.67, 46.56], [-4.19, 6.17, 46.8], [-6.64, 6.81, 46.51], [-2.19, 6.57, 45.84], [-2.94, 12.23, 45.73], [-4.29, 8.19, 45.8], [0.03, 7.78, 45.11], [-2.25, 8.56, 44.8], [-4.39, 4.0, 44.78], [-1.9, 11.73, 44.14], [-5.8, 8.36, 44.15], [-4.57, 6.35, 43.64], [-1.71, 7.15, 43.15], [-5.28, 4.71, 43.16], [-3.83, 8.81, 43.15], [-0.97, 9.61, 42.67], [0.29, 7.63, 42.2], [-3.65, 4.39, 42.12], [-6.18, 5.46, 41.59], [-3.31, 7.39, 41.5], [-5.59, 8.12, 41.06], [-1.24, 7.78, 40.56], [-6.93, 6.97, 40.56], [-3.34, 9.43, 40.54], [1.0, 9.09, 40.04], [-1.28, 9.82, 39.6], [-3.42, 5.21, 39.53], [-5.95, 6.29, 38.99], [-4.87, 9.58, 38.9], [-3.61, 7.6, 38.44], [-0.75, 8.4, 37.96], [-4.32, 5.96, 37.96], [-2.87, 10.06, 37.95], [-5.03, 4.32, 37.47], [1.25, 8.88, 37.01], [-2.69, 5.64, 36.92], [-5.22, 6.71, 36.39], [-2.35, 8.64, 36.3], [-4.63, 9.38, 35.86], [-0.28, 9.03, 35.36], [-5.97, 8.22, 35.36], [-2.38, 10.68, 35.34], [-3.06, 3.8, 34.85], [-5.38, 4.55, 34.37], [-2.45, 6.38, 34.18], [-4.94, 7.74, 33.77], [-3.93, 10.83, 33.74], [-2.43, 8.68, 32.96], [0.22, 9.67, 32.79], [-3.45, 7.19, 32.64], [-1.99, 11.23, 32.71], [-4.41, 5.65, 32.33], [-2.86, 3.68, 31.89], [-2.27, 6.38, 31.12], [-4.43, 7.95, 31.11], [-1.17, 9.81, 30.88], [-3.37, 10.05, 29.87], [-4.19, 3.99, 30.16], [-5.13, 9.6, 30.17], [-6.51, 5.35, 30.01], [-2.38, 5.43, 28.31], [-4.34, 5.89, 29.26], [-1.31, 8.07, 28.98], [1.34, 7.45, 49.21], [-2.66, 3.73, 48.83], [-0.99, 1.46, 49.01], [1.58, 2.51, 48.37], [2.8, 6.8, 48.31], [-0.62, 4.22, 48.4], [2.31, 5.03, 48.24], [-4.95, 9.6, 47.6], [4.6, 6.17, 47.34], [2.28, 7.4, 46.56], [0.06, 2.9, 46.8], [-2.39, 3.54, 46.51], [2.07, 3.3, 45.84], [1.31, 8.96, 45.73], [-0.04, 4.93, 45.8], [-4.22, 11.05, 45.11], [2.0, 5.29, 44.8], [-0.14, 0.73, 44.78], [2.35, 8.46, 44.14], [-1.55, 5.09, 44.15], [-0.32, 3.08, 43.64], [2.54, 3.88, 43.15], [-1.03, 1.44, 43.16], [0.42, 5.54, 43.15], [3.28, 6.34, 42.67], [-3.96, 10.9, 42.2], [0.6, 1.13, 42.12], [-1.93, 2.19, 41.59], [0.94, 4.12, 41.5], [-1.33, 4.86, 41.06], [3.01, 4.51, 40.56], [-2.67, 3.7, 40.56], [0.91, 6.16, 40.54], [-3.25, 12.36, 40.04], [2.97, 6.55, 39.6], [0.83, 1.94, 39.53], [-1.7, 3.02, 38.99], [-0.62, 6.31, 38.9], [0.64, 4.33, 38.44], [3.5, 5.13, 37.96], [-0.07, 2.69, 37.96], [1.38, 6.79, 37.95], [-0.78, 1.05, 37.47], [-3.0, 12.15, 37.01], [1.56, 2.38, 36.92], [-0.97, 3.44, 36.39], [1.91, 5.37, 36.3], [-0.37, 6.11, 35.86], [3.97, 5.76, 35.36], [-1.71, 4.95, 35.36], [1.87, 7.41, 35.34], [-7.31, 7.07, 34.85], [-1.13, 1.26, 34.4], [1.71, 3.16, 34.36], [-0.73, 4.25, 33.77], [0.29, 7.58, 33.68], [1.68, 5.55, 33.32], [4.38, 6.32, 32.73], [0.91, 3.95, 32.77], [2.31, 8.1, 32.84], [0.24, 2.3, 32.13], [-7.05, 6.66, 31.72], [2.72, 3.62, 31.87], [0.18, 4.61, 31.15], [2.72, 6.71, 31.16], [0.3, 7.53, 31.1], [-0.19, 0.43, 30.15], [-0.73, 6.52, 29.88], [-2.15, 2.23, 30.37], [-6.37, 8.4, 29.51], [-0.17, 2.6, 29.78], [2.9, 4.62, 29.29]], "largest_force_eV_per_A": 0.056}, "notes_on_the_results": {"warnings": ["In the slab of Bi₂TeO₆, the elements' potentials have shifted from the bulk's by amounts that differ by 0.31 eV, and their mean places its edges.", "Bi₂TeO₆'s bare levels, and so the dipole, are those of its partly filled plane, and may be far from a real surface's. So may the line-up, where the crystals hardly bond.", "The joined cell has rearranged, moving an atom of In in InI by 1.7 Å and an atom of O in Bi₂TeO₆ by 1.4 Å, and another search could end elsewhere.", "The crystals have begun to react or mix, and the values include that. These atoms have lost at least half of their shortest bonds to their own crystal, and are bonded to the other: 1 O of Bi₂TeO₆ (from Te to In)."]}, "run_times": ["structure search with the learned potential PET-MAD and D3 (200 atoms): 1,407 s on 16 vCPUs (AMD EPYC).", "r²SCAN+rVV10 potentials and edges of a bulk crystal in our DFT code, 2 runs (4 to 18 atoms): 4 to 8 s each on 16 vCPUs (AMD EPYC).", "HSE06 band edges of a bulk crystal in our DFT code, 2 runs (4 to 18 atoms): 8 to 26 s each on 16 vCPUs (AMD EPYC, Intel Xeon).", "r²SCAN+rVV10 relaxation of a slab in our DFT code, 7 runs (56 to 200 atoms): 31 to 2,325 s each on 16 vCPUs (AMD EPYC, Intel Xeon).", "r²SCAN+rVV10 single point of a slab in our DFT code, 7 runs (56 to 200 atoms): 47 to 511 s each on 16 vCPUs (AMD EPYC)."]}